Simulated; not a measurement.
{"property": "local vibrational modes of a defect", "host": "4H-SiC", "formula": "SiC", "defect": "Cl on a site of C paired with Ga on a site of Si", "symbol": "Cl_C–Ga_Si", "charge": "0", "space_group_of_the_host": "P6_3mc", "series": ["Local modes of Cl on a site of C paired with another defect, in 4H-SiC", "Local modes of Cl_C–Ga_Si in 4H-SiC, by charge", "Local modes of Cl_C–Ga_Si(0) across hosts"], "method": "Every value is calculated by DFT, and not measured, in the plane-wave PAW program VASP 6.6.1, and is in the meta-GGA r²SCAN unless it's under another method's name. The cell has 160 sites, on the lattice of r²SCAN in our DFT code, with one mean-value k-point, a cutoff of 500 eV and the PAW files C_GW_new, Cl_GW, Ga_d_GW and Si. Each run began with a rough one in PBEsol. The form and spin that it starts from were the lowest at this charge in HSE06, in a search of many sites, shapes and spins in our DFT code, on an earlier build, in which this charge is stable for some Fermi levels. That leaves out states whose carrier spreads into the host's bands. Such a search misses a lower form in about 4% of cases. r²SCAN relaxed that start, and moved the light atom (Cl#1) by ±0.02 Å along three axes. The other force constants began as the perfect supercell's in r²SCAN, with guessed springs for new bonds. Those that a local mode needs were then calculated, by further moves along it, until at least 95% of it lay along calculated moves. That analysis is by our own code. To compare methods, r²SCAN, the screened hybrid HSE06 and the GGAs PBEsol and RPBE were each set to relax the defect in a cell of 96 sites with one k-point, and to move one light atom there along its stiffest axis. All keep that one lattice. Each method's own would change its values. There is no dispersion term, spin–orbit coupling, temperature or zero-point expansion of the lattice.", "lab_check": "For modes of heavier atoms, r²SCAN passed a check against 45 measured lines in semiconductors, with none in an oxide. It found no mode for one. Its harmonic values of the rest were 2.0% off on average and 9% at worst, and its changes between defects in one host were 8% off, with the right sign in 269 of the 270 that were over 3%. HSE06 was about 2% off, and PBEsol and RPBE 3 to 4% too low. Over both H and heavier atoms, 45 isotope shifts were 4.6% off. Most of the measured lines were read in abstracts, reviews and tables, and no mode in a gap of the host's bands was among them.", "known_error": "Most defects' modes in such crystals differ by under 3% between this cell and a smaller one. But among those for which the smaller was given up, as here, they differed by up to 15%, and no cell larger than this one was tried. Harder PAW files at 950 eV changed 115 defects' modes by 0.5% on average and 7% at most. Moving every atom changed three defects' by at most 0.2%. A mode near a band's edge can count as local in one cell and not in another, and one can be missed if it's weakly localised, above all in a gap, or if it lies mostly on a displaced neighbour. Under 1,000 cm⁻¹ HSE06's values, which come from its forces, are now and then rough. ", "definitions": "A local mode here lies outside the perfect crystal's phonon bands (over 1% above their top, or in a gap and 2.5% clear of them), and has at least 30% of its kinetic energy on the light atoms and their neighbours. The defect's other atoms may have modes of their own, which are given apart, and only where they were calculated and lie over 2% above the bands. The point group is that of the atoms within about 3 Å of the defect, to 0.05 Å. Modes that it makes degenerate are given as one, at their mean, since the cell's shape and its k-points can split them, and can lower the point group too. Wavenumbers are harmonic unless they're called anharmonic, and are for each element's commonest isotope. Whether a mode shows in infrared absorption or Raman scattering isn't calculated. A light atom's force constants and own wavenumbers are with every other atom held, along its three principal axes, and aren't lines of a spectrum. Its quartiles are those of the wavenumbers among which its kinetic energy along that axis is shared once all atoms move. Inside the host's bands these are rough, since they rest mostly on the perfect crystal's force constants, and are no sharp lines. A small v is a vacancy.", "notes": ["A smaller cell, of 96 sites, was tried first and given up. A light atom's bond came out 1.0% off the search's.", "PBEsol has no values, as by our test it relaxed to another structure, or put the unpaired electrons elsewhere."], "structure_in_r²SCAN": {"shape": "One Ga lies 0.35 Å from a 4-fold site of Si, with 3 C at 1.93 to 1.94 Å and 1 Cl at 2.34 Å. One Cl lies on a 4-fold site of C, with 3 Si at 2.21 to 2.58 Å and 1 Ga at 2.34 Å. Those two atoms are 2.35 Å apart. Of the host's other atoms, these have drawn together: Si–Si from 3.08 to 2.50 Å, Si–Si from 3.08 to 2.49 Å and Si–Si from 3.08 to 2.49 Å.", "point_group": "Cs", "atoms_Å": {"Cl#1": "0.000 0.000 0.000", "Si#2": "1.825 1.067 0.641", "Si#3": "-1.827 1.077 0.649", "Ga#4": "0.005 0.008 -2.345", "Si#5": "0.005 -2.455 0.783"}, "largest_force_left_eV/Å": 0.008}, "electrons_in_r²SCAN": {"net_spin_μB": 0, "least_gap_within_one_spin_at_the_k_point_eV": 0.93, "energies_of_other_net_spins_above_it_unrelaxed_with_96_sites_and_one_k_point_eV": {"2 μB": 0.82}}, "top_of_the_host's_phonon_bands_in_r²SCAN": "956 cm⁻¹, from the force constants of a perfect cell of 160 sites. Those lack the long-range field of the longest longitudinal optical waves, which may lie higher, or in a gap. Without that field a gap among the optical bands can also close, and a mode in it then isn't listed.", "local_modes": "In r²SCAN none was found about Cl#1, whose motion is shared among the host's own modes, or only weakly localised.", "light_atoms_in_r²SCAN": [{"atom": "Cl#1", "neighbours_Å": {"Si#2": 2.209, "Si#3": 2.217, "Ga#4": 2.345, "Si#5": 2.577}, "principal_axes": [{"axis": "-0.14 -0.43 -0.89", "force_constant_eV/Å²": 12.6, "own_wavenumber_cm⁻¹": 314, "quartiles_cm⁻¹": [240, 310, 340]}, {"axis": "-0.99 0.08 0.12", "force_constant_eV/Å²": 11.9, "own_wavenumber_cm⁻¹": 304, "quartiles_cm⁻¹": [240, 290, 340]}, {"axis": "-0.01 -0.90 0.44", "force_constant_eV/Å²": 9.04, "own_wavenumber_cm⁻¹": 265, "quartiles_cm⁻¹": [210, 250, 290]}]}], "own_wavenumber_of_Cl#1_along_its_stiffest_axis": {"by_method_with_96_sites_and_one_k_point_cm⁻¹": {"r²SCAN": 311, "HSE06": 309, "RPBE": 296}, "methods'_range_as_%_of_their_mean": 4.9}, "bonds_by_method_with_96_sites_and_one_k_point_Å": {"mean from Cl#1 to Si#2 and Si#3": {"r²SCAN": 2.229, "HSE06": 2.226, "RPBE": 2.276}}, "host_crystal": {"primitive_cell_Å": ["3.0779 0.0000 0.0000", "-1.5390 2.6655 0.0000", "0.0000 0.0000 10.0772"], "supercell_matrices": {"160 sites": [[0, 4, 0], [2, -1, -1], [-5, -2, 0]], "96 sites": [[4, 2, 0], [-2, 2, 0], [1, 2, 1]]}}, "run_times": ["r²SCAN relaxation, force constants and local modes, in VASP, in the small cell (96 atoms): 1,133 s on 16 vCPUs (AMD EPYC).", "r²SCAN relaxation, force constants and local modes, in VASP, in the main cell (160 atoms): 1,860 s on 16 vCPUs (Intel Xeon).", "r²SCAN relaxation and displacements, in VASP, in the small cell (96 atoms): 649 s on 16 vCPUs (AMD EPYC).", "HSE06 relaxation and displacements, in VASP, in the small cell (96 atoms): 819 s on 32 vCPUs (AMD EPYC).", "PBEsol relaxation and displacements, in VASP, in the small cell (96 atoms): 219 s on 16 vCPUs (AMD EPYC).", "RPBE relaxation and displacements, in VASP, in the small cell (96 atoms): 478 s on 16 vCPUs (Intel Xeon).", "r²SCAN single point at another spin, in VASP, in the small cell (96 atoms): 140 s on 16 vCPUs (AMD EPYC)."]}